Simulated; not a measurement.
{"formula": "Pt2O2F3", "space_group": "C2/c", "property": "Bader charges", "method": {"name": "r²SCAN, with Bader's analysis of the density", "program": "our DFT code", "known_error": "In our tests on over 100 crystals, our DFT code's and VASP's mean charges of an element differed by 0.01 e in the median, and by about 0.3 e at most, in perchlorates, where our DFT code's match a calculation with all the electrons."}, "notes": ["A Bader charge is not an oxidation state: in a salt it's usually smaller, and in an alloy it also counts how the atoms share the space.", "Our own script averages the atoms' charges, and gives any maximum of the density on a bond between two like atoms of a non-metal or metalloid to those atoms.", "Electrons between the atoms, as in an electride, count as an atom's unless the density has a maximum there.", "The values leave out spin–orbit coupling.", "The remaining notes are on the crystal's structure and ground state.", "Without a U, r²SCAN can turn an insulating oxide or halide with moments into a metal.", "r²SCAN can give a metal moments that are too large, or that the real one lacks, and can choose the wrong order."], "values": {"mean_charges_e": {"Pt": 1.66, "O": -0.79, "F": -0.58}, "mean_basin_volumes_Å3": {"Pt": 13.4, "O": 10.3, "F": 11.7}}, "structure": {"cell": {"a": 12.85, "b": 4.646, "c": 5.589, "beta": 98.97}, "sites": [["Pt", "8f", 0.1501, 0.2398, 0.294], ["O", "8f", 0.2005, 0.1054, 0.6356], ["F", "4e", 0, 0.0679, 0.25], ["F", "8f", 0.0964, 0.4098, 0.9568]], "relaxed_in": "r²SCAN", "starting_structure": "a guess, made by putting other elements into another crystal's structure, and relaxing or resizing it with learned potentials"}, "ground_state": {"method": "r²SCAN", "program": "our DFT code", "energy_above_hull_meV_per_atom": 27, "magnetic_order": "antiferromagnetic"}, "run_times": {"this_property": ["Our DFT code, r²SCAN single point with Bader charges (28 atoms, 288 k-points, spin-polarised): 78 s on 16 vCPUs (AMD EPYC)."]}}